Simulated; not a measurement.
{"formula": "La2AgZn16", "space_group": "R3m", "property": "Bader charges", "method": {"name": "r²SCAN, with Bader's analysis of the density", "program": "our DFT code", "known_error": "In our tests on over 100 crystals, our DFT code's and VASP's mean charges of an element differed by 0.01 e in the median, and by about 0.3 e at most, in perchlorates, where our DFT code's match a calculation with all the electrons."}, "notes": ["Sites are numbered by element in the order of the structure's list, and are given only where an element's atoms differ by 0.05 e or more.", "A Bader charge is not an oxidation state: in a salt it's usually smaller, and in an alloy it also counts how the atoms share the space.", "Our own script averages the atoms' charges, and gives any maximum of the density on a bond between two like atoms of a non-metal or metalloid to those atoms.", "Electrons between the atoms, as in an electride, count as an atom's unless the density has a maximum there."], "values": {"mean_charges_e": {"La": 1.4, "Ag": -0.44, "Zn": -0.15}, "charges_of_unlike_sites_e": {"Zn1": -0.05, "Zn2": -0.18, "Zn3": -0.09, "Zn4": -0.2, "Zn5": -0.15}, "mean_basin_volumes_Å3": {"La": 22.3, "Ag": 18.6, "Zn": 15.6}}, "structure": {"cell": {"a": 9.044, "c": 13.242}, "sites": [["La", "3a", 0, 0, 0], ["La", "3a", 0, 0, 0.3221], ["Ag", "3a", 0, 0, 0.5635], ["Zn", "3a", 0, 0, 0.7651], ["Zn", "9b", 0.1641, 0.8359, 0.1499], ["Zn", "9b", 0.1674, 0.8326, 0.494], ["Zn", "9b", 0.1692, 0.8308, 0.8391], ["Zn", "18c", 0, 0.2888, 0.6608]], "relaxed_in": "r²SCAN", "starting_structure": "a guess, made by putting other elements into another crystal's structure, and relaxing or resizing it with learned potentials"}, "ground_state": {"method": "r²SCAN", "program": "our DFT code", "energy_above_hull_meV_per_atom": 1, "magnetic_order": "none"}, "run_times": {"this_property": ["Our DFT code, r²SCAN single point with Bader charges (19 atoms, 400 k-points): 20 s on 16 vCPUs (AMD EPYC)."]}}